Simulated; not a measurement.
{"series": "The ideal strength of diamond-cubic Ge in tension along [1 1 1], by its share of Si on Ge sites", "what_changes": "the guest's share, in an ordered cell", "about": "These values are gathered from the members' own records, and the series may have further members that aren't given here. A pair of members is compared in the methods that have both. The methods disagree on it if two put it in opposite orders, each by more than any stated margin, and it's otherwise too close to tell if one is within that margin. Signs are counted likewise. A percentage is null where the mean size is within the margin. Agreement between methods doesn't show that they're right.", "quantities": [{"quantity": "the peak stress, in GPa", "methods_and_checks": ["The ideal strength is the first peak of the true stress against the engineering strain, along a path that keeps the cell's periodicity and the symmetry that the load leaves. It is an upper bound for a crystal with no defects, and real ones usually fail far below it. But where a guest's first peak comes at under 65% of the strain of the pure host's, its path is followed on, and a clearly higher peak is given in its place, unless the cell keeps a strain of over 5% along the load, or a change in energy of over 0.2 eV, once it's unloaded from there. Each functional followed its own path in VASP 6.6.1 (a patched build), but any value of HSE06's is an estimate from a single point. Earlier instabilities were tested only in the pure host. Values of this sort haven't been checked against measurements."], "members": [{"member": "1 of 32 Ge sites", "note": "HSE06's estimate is rough, since on its coarser k-mesh the same estimate of r²SCAN's own stress is 18% off.", "r2SCAN": 14.7, "PBEsol": 13.9, "RPBE": 11.1, "HSE06": 15.1}, {"member": "1 of 16 Ge sites", "note": "HSE06's estimate is rough, since on its coarser k-mesh the same estimate of r²SCAN's own stress is 19% off.", "r2SCAN": 15.0, "PBEsol": 14.0, "RPBE": 11.3, "HSE06": 15.4}, {"member": "1 of 8 Ge sites", "note": "HSE06's estimate is rough, since on its coarser k-mesh the same estimate of r²SCAN's own stress is 19% off.", "r2SCAN": 15.4, "PBEsol": 14.4, "RPBE": 11.7, "HSE06": 16.5}, {"member": "1 of 2 Ge sites", "r2SCAN": 17.9, "PBEsol": 16.9, "RPBE": 14.4, "HSE06": 18.9}], "agreement": {"margin": 0.2, "all methods": {"on_each_member's_sign": {"agree": 4, "disagree": 0}, "on_each_pair's_order": {"agree": 5, "disagree": 0, "too_close_to_tell": 1}}, "PBEsol against r2SCAN": {"on_each_member's_sign": {"agree": 4, "disagree": 0}, "on_each_pair's_order": {"agree": 5, "disagree": 0, "too_close_to_tell": 1}, "mean_difference": -0.95, "mean_absolute_difference_as_percent_of_the_mean_size": 6.0, "mean_absolute_difference_in_changes_between_members_as_percent_of_their_mean_size": 6.0}, "RPBE against r2SCAN": {"on_each_member's_sign": {"agree": 4, "disagree": 0}, "on_each_pair's_order": {"agree": 5, "disagree": 0, "too_close_to_tell": 1}, "mean_difference": -3.62, "mean_absolute_difference_as_percent_of_the_mean_size": 23.0, "mean_absolute_difference_in_changes_between_members_as_percent_of_their_mean_size": 7.0}, "HSE06 against r2SCAN": {"on_each_member's_sign": {"agree": 4, "disagree": 0}, "on_each_pair's_order": {"agree": 6, "disagree": 0}, "mean_difference": 0.725, "mean_absolute_difference_as_percent_of_the_mean_size": 4.6, "mean_absolute_difference_in_changes_between_members_as_percent_of_their_mean_size": 27.0}}}, {"quantity": "the peak stress's change from the pure host's, in per cent", "methods_and_checks": ["The ideal strength is the first peak of the true stress against the engineering strain, along a path that keeps the cell's periodicity and the symmetry that the load leaves. It is an upper bound for a crystal with no defects, and real ones usually fail far below it. But where a guest's first peak comes at under 65% of the strain of the pure host's, its path is followed on, and a clearly higher peak is given in its place, unless the cell keeps a strain of over 5% along the load, or a change in energy of over 0.2 eV, once it's unloaded from there. Each functional followed its own path in VASP 6.6.1 (a patched build), but any value of HSE06's is an estimate from a single point. Earlier instabilities were tested only in the pure host. Values of this sort haven't been checked against measurements."], "members": [{"member": "1 of 32 Ge sites", "note": "HSE06's estimate is rough, since on its coarser k-mesh the same estimate of r²SCAN's own stress is 18% off.", "r2SCAN": 1.2, "PBEsol": 2.0, "RPBE": 2.3}, {"member": "1 of 16 Ge sites", "note": "HSE06's estimate is rough, since on its coarser k-mesh the same estimate of r²SCAN's own stress is 19% off.", "r2SCAN": 3.0, "PBEsol": 2.9, "RPBE": 3.7}, {"member": "1 of 8 Ge sites", "note": "HSE06's estimate is rough, since on its coarser k-mesh the same estimate of r²SCAN's own stress is 19% off.", "r2SCAN": 5.5, "PBEsol": 5.9, "RPBE": 7.8}, {"member": "1 of 2 Ge sites", "r2SCAN": 23.1, "PBEsol": 24.6, "RPBE": 32.3}], "agreement": {"margin": 2.0, "all methods": {"on_each_member's_sign": {"agree": 3, "disagree": 0, "too_close_to_tell": 1}, "on_each_pair's_order": {"agree": 5, "disagree": 0, "too_close_to_tell": 1}}, "PBEsol against r2SCAN": {"on_each_member's_sign": {"agree": 3, "disagree": 0, "too_close_to_tell": 1}, "on_each_pair's_order": {"agree": 5, "disagree": 0, "too_close_to_tell": 1}, "mean_difference": 0.65, "mean_absolute_difference_as_percent_of_the_mean_size": 8.5, "mean_absolute_difference_in_changes_between_members_as_percent_of_their_mean_size": 7.6}, "RPBE against r2SCAN": {"on_each_member's_sign": {"agree": 3, "disagree": 0, "too_close_to_tell": 1}, "on_each_pair's_order": {"agree": 5, "disagree": 0, "too_close_to_tell": 1}, "mean_difference": 3.32, "mean_absolute_difference_as_percent_of_the_mean_size": 40.5, "mean_absolute_difference_in_changes_between_members_as_percent_of_their_mean_size": 39.1}}}]}